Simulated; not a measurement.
{"formula": "Ta5NbRu6", "space_group": "Immm", "property": "plasma frequency and Fermi velocity", "method": {"name": "r²SCAN", "program": "The DFT code and BoltzTraP2 26.3.1", "known_error": "In our tests on 28 metals, its plasma frequencies missed the measured ones by 13% in the median and were mostly too high, most of all in the magnets Fe and FeSn, at 1.7 and 2.6 times the measured."}, "notes": ["BoltzTraP2 interpolated the bands from 3449 irreducible k-points. The sums over the Fermi surface are at 300 K, without spin–orbit coupling. The plasma frequency is Drude's, unscreened. All electrons are taken to have one mean free path λ, which isn't calculated. Correlations that make electrons heavier are left out."], "structure": {"cell": {"a": 4.323, "b": 6.89, "c": 12.677}, "sites": [["Ta", "2a", 0, 0, 0], ["Ta", "4i", 0, 0, 0.3558], ["Ta", "4j", 0.5, 0, 0.1819], ["Nb", "2d", 0.5, 0, 0.5], ["Ru", "4h", 0, 0.2844, 0.5], ["Ru", "8l", 0, 0.2276, 0.1681]], "relaxed_in": "r²SCAN", "starting_structure": "a guess, made by putting other elements into another crystal's structure, and relaxing or resizing it with learned potentials"}, "values": {"plasma_frequency_eV": 3.72, "rms_fermi_velocity_1e5_m_per_s": 3.65, "resistivity_times_mean_free_path_1e-16_ohm_m2": 14.5, "lowest_plasma_frequency_eV": 3.22, "highest_plasma_frequency_eV": 4.32, "resistivity_times_mean_free_path_along_best_axis_1e-16_ohm_m2": 11.8, "resistivity_times_mean_free_path_along_worst_axis_1e-16_ohm_m2": 22.0}, "ground_state": {"method": "r²SCAN", "program": "dft", "energy_above_hull_meV_per_atom": 3, "magnetic_order": "none"}, "notes_on_the_results": {"notes": ["The plasma frequency is 4.32 eV along a, 3.54 along b and 3.22 along c, with a root mean square of 3.72. On their own k-mesh, these sums have 0.63 states per eV and atom at the Fermi level.", "The resistivity times λ is 11.8 × 10⁻¹⁶ Ω m² along a, 13.0 along b and 22.0 along c, with a harmonic mean of 14.5."]}, "run_times": {"this_property": ["r²SCAN single point with band energies, 13 runs (12 atoms, 243 k-points): from 9 s (bands at 77 k-points) to 32 s (bands at 863 k-points) on 16 vCPUs (AMD EPYC), summing to 4.8 min.", "BoltzTraP2, band interpolation and Boltzmann transport, 4 runs (12 atoms, 6 bands): from 5 s (77 irreducible k-points) to 17 s (1,272 irreducible k-points) on 4 vCPUs (AMD EPYC), summing to 35 s.", "BoltzTraP2, band interpolation and Boltzmann transport (12 atoms, 6 bands, 3,449 irreducible k-points): 52 s on 32 vCPUs (AMD EPYC).", "Together these used 1.8 vCPU-hours."]}}